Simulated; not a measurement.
{"formula": "La8Ti", "space_group": "I4/mmm", "property": "Bader charges", "method": {"name": "r²SCAN, with Bader's analysis of the density", "program": "our DFT code", "known_error": "In our tests on over 100 crystals, our DFT code's and VASP's mean charges of an element differed by 0.01 e in the median, and by about 0.3 e at most, in perchlorates, where our DFT code's match a calculation with all the electrons."}, "notes": ["Sites are numbered by element in the order of the structure's list, and are given only where an element's atoms differ by 0.05 e or more.", "A Bader charge is not an oxidation state: in a salt it's usually smaller, and in an alloy it also counts how the atoms share the space.", "Our own script averages the atoms' charges, and gives any maximum of the density on a bond between two like atoms of a non-metal or metalloid to those atoms.", "Electrons between the atoms, as in an electride, count as an atom's unless the density has a maximum there.", "The remaining notes are on the crystal's structure and ground state.", "r²SCAN can give a metal moments that are too large, or that the real one lacks, and can choose the wrong order."], "structure": {"cell": {"a": 10.931, "c": 5.227}, "sites": [["La", "8h", 0.3386, 0.3386, 0], ["La", "8i", 0.3269, 0, 0], ["Ti", "2a", 0, 0, 0]], "relaxed_in": "r²SCAN", "starting_structure": "a guess, made by putting other elements into a known structure and scaling its cell"}, "values": {"mean_charges_e": {"La": 0.11, "Ti": -0.88}, "charges_of_unlike_sites_e": {"La1": 0.07, "La2": 0.15}, "mean_basin_volumes_Å3": {"La": 34.7, "Ti": 34.5}}, "ground_state": {"method": "r²SCAN", "program": "our DFT code", "energy_above_hull_meV_per_atom": 92, "magnetic_order": "ferromagnetic"}, "run_times": {"this_property": ["Our DFT code, r²SCAN single point with Bader charges (9 atoms, 320 k-points, spin-polarised): 29 s on 16 vCPUs (AMD EPYC)."]}}